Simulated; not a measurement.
{"series": "Sn at the Σ3 (111)[1-10] symmetric tilt boundary of bcc metals", "what_changes": "the host", "about": "These values are gathered from the members' own records, and the series may have further members that aren't given here. A pair of members is compared in the methods that have both. The methods disagree on it if two put it in opposite orders, each by more than any stated margin, and it's otherwise too close to tell if one is within that margin. Signs are counted likewise. A percentage is null where the mean size is within the margin. Agreement between methods doesn't show that they're right.", "quantities": [{"quantity": "segregation energy, in eV: the guest's lowest form at the boundary less its lowest in the bulk, so negative where it's bound", "methods_and_checks": ["r²SCAN relaxations, from a learned potential's search, with the other methods as single points on those structures, scaled to their own lattices. They're at 0 K, with one guest in a small periodic cell. In our tests on 14 cases in metals, twice the area moved the lowest segregation energy by 0.04 eV on average (6% of the mean size, and at most 0.20 eV), and the change in the work of separation by 0.05 eV on average (5% of the mean size, and at most 0.39 eV). Harder searches on other potentials found a form over 0.05 eV lower, in the bulk or at the boundary, in none of 40 random cases, and on the faces in 1 of 40. This sort missed its lab check, of segregation energies in metals. Differences between guests' enthalpies in one metal were off by 0.43 eV, or 139% of their measured size. The median of three of our higher-energy boundaries stood for a polycrystal. Ours is the lowest site's energy at 0 K, while a measurement is made hot, and averages over many sites."], "members": [{"member": "Mo", "r²SCAN": -1.13, "PBEsol": -0.99, "RPBE": -1.04}, {"member": "W", "r²SCAN": -1.68, "PBEsol": -1.51, "RPBE": -1.54}], "agreement": {"margin": 0.05, "all methods": {"on_each_member's_sign": {"agree": 2, "disagree": 0}, "on_each_pair's_order": {"agree": 1, "disagree": 0}}, "PBEsol against r²SCAN": {"on_each_member's_sign": {"agree": 2, "disagree": 0}, "on_each_pair's_order": {"agree": 1, "disagree": 0}, "mean_difference": 0.155, "mean_absolute_difference_as_percent_of_the_mean_size": 11.0, "mean_absolute_difference_in_changes_between_members_as_percent_of_their_mean_size": 5.5}, "RPBE against r²SCAN": {"on_each_member's_sign": {"agree": 2, "disagree": 0}, "on_each_pair's_order": {"agree": 1, "disagree": 0}, "mean_difference": 0.115, "mean_absolute_difference_as_percent_of_the_mean_size": 8.2, "mean_absolute_difference_in_changes_between_members_as_percent_of_their_mean_size": 9.1}}}, {"quantity": "change in the ideal work of separation, in eV for each guest, when the boundary is parted into two free faces, with the guest in its lowest form on or just under either face", "methods_and_checks": ["r²SCAN relaxations, from a learned potential's search, with the other methods as single points on those structures, scaled to their own lattices. They're at 0 K, with one guest in a small periodic cell. In our tests on 14 cases in metals, twice the area moved the lowest segregation energy by 0.04 eV on average (6% of the mean size, and at most 0.20 eV), and the change in the work of separation by 0.05 eV on average (5% of the mean size, and at most 0.39 eV). Harder searches on other potentials found a form over 0.05 eV lower, in the bulk or at the boundary, in none of 40 random cases, and on the faces in 1 of 40. This sort passed its lab check, of the sign of a guest's effect on cohesion in metals. Most of those measurements are loose, and the size of the change is unchecked."], "members": [{"member": "Mo", "r²SCAN": -1.41, "PBEsol": -1.44, "RPBE": -1.41}, {"member": "W", "r²SCAN": -1.97, "PBEsol": -1.93, "RPBE": -1.94}], "agreement": {"margin": 0.05, "all methods": {"on_each_member's_sign": {"agree": 2, "disagree": 0}, "on_each_pair's_order": {"agree": 1, "disagree": 0}}, "PBEsol against r²SCAN": {"on_each_member's_sign": {"agree": 2, "disagree": 0}, "on_each_pair's_order": {"agree": 1, "disagree": 0}, "mean_difference": 0.005, "mean_absolute_difference_as_percent_of_the_mean_size": 2.1, "mean_absolute_difference_in_changes_between_members_as_percent_of_their_mean_size": 12.5}, "RPBE against r²SCAN": {"on_each_member's_sign": {"agree": 2, "disagree": 0}, "on_each_pair's_order": {"agree": 1, "disagree": 0}, "mean_difference": 0.015, "mean_absolute_difference_as_percent_of_the_mean_size": 0.9, "mean_absolute_difference_in_changes_between_members_as_percent_of_their_mean_size": 5.4}}}]}